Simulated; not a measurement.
{"formula": "YPt5Ge", "space_group": "P4/mmm", "property": "plasma frequency and Fermi velocity", "method": {"name": "r²SCAN", "program": "The DFT code and BoltzTraP2 26.3.1", "known_error": "In our tests on 28 metals, its plasma frequencies missed the measured ones by 13% in the median and were mostly too high, most of all in the magnets Fe and FeSn, at 1.7 and 2.6 times the measured."}, "notes": ["BoltzTraP2 interpolated the bands from 405 irreducible k-points. The sums over the Fermi surface are at 300 K, without spin–orbit coupling. The plasma frequency is Drude's, unscreened. All electrons are taken to have one mean free path λ, which isn't calculated. Correlations that make electrons heavier are left out."], "structure": {"cell": {"a": 4.042, "c": 7.251}, "sites": [["Y", "1a", 0, 0, 0], ["Pt", "1c", 0.5, 0.5, 0], ["Pt", "4i", 0, 0.5, 0.2911], ["Ge", "1d", 0.5, 0.5, 0.5]], "relaxed_in": "r²SCAN", "starting_structure": "a guess, made by putting other elements into another crystal's structure, and relaxing or resizing it with learned potentials"}, "values": {"plasma_frequency_eV": 4.39, "rms_fermi_velocity_1e5_m_per_s": 7.51, "resistivity_times_mean_free_path_1e-16_ohm_m2": 20.2, "lowest_plasma_frequency_eV": 3.54, "highest_plasma_frequency_eV": 4.75, "resistivity_times_mean_free_path_along_best_axis_1e-16_ohm_m2": 16.9, "resistivity_times_mean_free_path_along_worst_axis_1e-16_ohm_m2": 33.9}, "ground_state": {"method": "r²SCAN", "program": "dft", "energy_above_hull_meV_per_atom": 0, "magnetic_order": "none"}, "notes_on_the_results": {"notes": ["The plasma frequency is 4.75 eV in the ab plane and 3.54 along c, with a root mean square of 4.39. On their own k-mesh, these sums have 0.22 states per eV and atom at the Fermi level.", "The resistivity times λ is 16.9 × 10⁻¹⁶ Ω m² in the ab plane and 33.9 along c, with a harmonic mean of 20.2."]}, "run_times": {"this_property": ["r²SCAN single point with band energies, 2 runs (7 atoms, 384 k-points): 13 s (bands at 75 k-points) and 17 s (bands at 175 k-points) on 4 vCPUs (AMD EPYC).", "r²SCAN single point with band energies, 3 runs (7 atoms, 384 k-points): from 9 s (bands at 405 k-points) to 10 s (bands at 320 k-points) on 16 vCPUs (AMD EPYC), summing to 28 s.", "BoltzTraP2, band interpolation and Boltzmann transport, 3 runs (7 atoms, 5 bands): from 12 s (75 irreducible k-points) to 16 s (405 irreducible k-points) on 4 vCPUs (AMD EPYC), summing to 42 s.", "Together these used 12 vCPU-minutes."]}}